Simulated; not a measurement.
{"title": "S dissolved in Mo, between its sites and at its vacancies", "series": ["Light impurities in Mo, at vacancies", "Light impurities in Mo, between the sites", "S in elemental metals, at vacancies", "S in elemental metals, between the sites"], "method": "Plane-wave PAW DFT in VASP 6.6.1, in a neutral periodic cell of the ideal crystal, of fixed size, with no spin–orbit coupling. The supercells have no spin, though PBEsol tested the guest's main structures for a moment. The learned potentials PET-OMat-S 1.0 and PET-MAD-S 1.6 proposed structures and shaped the optimiser's steps, and give none of the values. r²SCAN relaxed them with quicker settings: a coarse 2×2×2 k-mesh, a smearing of 0.2 eV, a cutoff of 400 eV, and softer PAW datasets, some with fewer semicore shells. Those also gave the guest's force constants, by central differences with the host held still. Its final energies are single points at 500 eV, with the recommended or harder datasets, on a 5×5×5 mesh in the coarse mesh's density (Harris's energy), extrapolated from a smearing of 0.1 eV to none. For those each structure was given any symmetry that it had within 0.1 Å, and stretched to those datasets' lattice, which was relaxed at 800 eV. r²SCAN+rVV10, PBEsol and RPBE gave single points at those structures on the coarse mesh, stretched to each one's own lattice (for r²SCAN+rVV10 only to first order, by the pressure), and take r²SCAN's correction for the mesh and its force constants. Each relaxed its own gases and elements.", "search": "Each potential relaxed the guest from starts all over the crystal and within 2.8 Å of each vacancy, and shook the lowest forms. r²SCAN screened the unlike low ones by single points, and relaxed the likeliest. A lower form can be missed, and the guest meets no other defect or guest. Twenty random cases were searched again, harder and from another seed but with the same potentials. They gave no lower interstitial, and one trap that was 0.04 eV lower. ", "definitions": "A solution energy is that of putting one guest atom in the crystal, in the lowest form found, and is positive where that costs energy. It's static unless it has the zero-point energies, of the guest and the gas alone. At a vacancy the guest may take the empty site or lie beside it, and the removed atom joins the host. A binding energy is that gained when an interstitial guest meets a vacancy that is already there. A solubility is the guests per host atom in equilibrium with 1 bar of each named gas, for an ideal gas and guests that don't meet. Above about −2 it only says how far the guest's activity must fall for the solution to be dilute, and any compound that the guest forms with the host would cap it. Values at a temperature count the guest's own harmonic vibrations and its equivalent places, but not the host's vibrations, expansion, melting or changes of phase, which can be worth a decade or two. A relaxation volume is the defect's swelling of the crystal at a fixed shape: the rise in the cell's pressure times its volume, over the bulk modulus for an even scaling of the perfect crystal. A free crystal's can differ much where the crystal is anisotropic or its atoms shift under pressure, and a small one even in sign. The strain energy is roughly what the even swelling would release, and hasn't been taken off.", "known_errors": "We found no sound measurement for this sort of guest and host, so these values are unchecked. In tests, a still finer mesh moved solution and binding energies by up to 0.07 eV (6%) in eight cases, harder datasets at 600 eV by up to 0.04 eV (1%) in six, and a self-consistent density moved five solution energies by up to 0.03 eV (1%). Seventeen metals' vacancies were within 3% of a second program's. The fine mesh's own correction can be 0.6 eV (20 to 60%), so the other methods, which borrow it, aren't wholly independent. The cell's size wasn't tested. Relaxation volumes come from the coarse mesh, and were up to 12% off for five interstitials, and probably about 20% for copper's vacancy, though one doubtful test gave 50%.", "host": {"name": "Mo", "structure": "body-centred cubic", "space_group": "Im-3m (229)", "r²SCAN lattice constants, Å": [3.156, 3.156, 3.156], "r²SCAN bulk modulus, under a uniform stretch with no relaxation, GPa": 270, "supercell": "108 sites, about 13 Å or more from their images"}, "forms": {"as an interstitial": {"solution energy, eV": {"from S₂ gas": {"static": {"r²SCAN": 3.35, "r²SCAN+rVV10": 3.25, "PBEsol": 2.9, "RPBE": 3.41}, "with zero-point energies": {"r²SCAN": 3.41, "r²SCAN+rVV10": 3.31, "PBEsol": 2.96, "RPBE": 3.47}}, "from H₂S, leaving H₂": {"static": {"r²SCAN": 4.17, "r²SCAN+rVV10": 4.06, "PBEsol": 3.87, "RPBE": 4.18}, "with zero-point energies": {"r²SCAN": 4.11, "r²SCAN+rVV10": 4.01, "PBEsol": 3.82, "RPBE": 4.13}}}, "agreement": "r²SCAN, r²SCAN+rVV10, PBEsol and RPBE put the static solution energy from S₂ gas from 2.90 to 3.41 eV, a spread of 15% of r²SCAN's value.", "log₁₀ of the solubility in this form": {"under S₂": {"100 °C": {"r²SCAN": -50.6, "r²SCAN+rVV10": -49.3, "PBEsol": -44.6, "RPBE": -51.4}, "400 °C": {"r²SCAN": -30.2, "r²SCAN+rVV10": -29.5, "PBEsol": -26.9, "RPBE": -30.6}, "800 °C": {"r²SCAN": -20.7, "r²SCAN+rVV10": -20.2, "PBEsol": -18.6, "RPBE": -21.0}}, "under H₂S and H₂": {"100 °C": {"r²SCAN": -58.5, "r²SCAN+rVV10": -57.1, "PBEsol": -54.6, "RPBE": -58.7}, "400 °C": {"r²SCAN": -33.6, "r²SCAN+rVV10": -32.8, "PBEsol": -31.4, "RPBE": -33.7}, "800 °C": {"r²SCAN": -21.9, "r²SCAN+rVV10": -21.4, "PBEsol": -20.5, "RPBE": -21.9}}}, "r²SCAN's lowest form": {"form": "The guest lies 1.58 Å from the nearest site, which is one of Mo.", "guest's nearest atoms' distances, Å": {"Mo": [2.14, 2.14, 2.29, 2.29, 2.29, 2.29]}, "guest's Bader charge, e": -1.2, "guest's Bader volume, Å³": 13.0, "quanta of the guest's vibrations, meV": [46, 46, 73], "relaxation volume, Å³": 18.4, "strain energy of the fixed cell, eV": 0.17, "atoms around the guest (x y z from it, Å)": "Mo 0.00 0.00 -2.14; Mo 0.00 0.00 2.14; Mo 1.62 -1.62 0.00; Mo -1.62 1.62 0.00; Mo -1.62 -1.62 0.00; Mo 1.62 1.62 0.00; Mo 0.00 3.17 1.62; Mo 3.17 0.00 1.62"}}, "at a vacancy": {"lone vacancy's formation energy, eV": {"r²SCAN": 3.09, "r²SCAN+rVV10": 3.22, "PBEsol": 2.96, "RPBE": 2.77}, "solution energy, with the making of the vacancy, eV": {"from S₂ gas": {"static": {"r²SCAN": 0.79, "r²SCAN+rVV10": 0.59, "PBEsol": 0.03, "RPBE": 0.89}, "with zero-point energies": {"r²SCAN": 0.8, "r²SCAN+rVV10": 0.6, "PBEsol": 0.04, "RPBE": 0.9}}, "from H₂S, leaving H₂": {"static": {"r²SCAN": 1.61, "r²SCAN+rVV10": 1.41, "PBEsol": 1.0, "RPBE": 1.66}, "with zero-point energies": {"r²SCAN": 1.5, "r²SCAN+rVV10": 1.3, "PBEsol": 0.89, "RPBE": 1.56}}}, "binding energy, eV": {"static": {"r²SCAN": 5.64, "r²SCAN+rVV10": 5.88, "PBEsol": 5.84, "RPBE": 5.29}, "with zero-point energies": {"r²SCAN": 5.7, "r²SCAN+rVV10": 5.93, "PBEsol": 5.89, "RPBE": 5.34}}, "agreement": "r²SCAN, r²SCAN+rVV10, PBEsol and RPBE put the static binding energy from 5.29 to 5.88 eV, a spread of 10% of r²SCAN's value.", "log₁₀ of the vacancies per host atom that would trap half of the guests": {"100 °C": {"r²SCAN": -78.0, "r²SCAN+rVV10": -81.2, "PBEsol": -80.6, "RPBE": -73.2}, "400 °C": {"r²SCAN": -44.0, "r²SCAN+rVV10": -45.7, "PBEsol": -45.4, "RPBE": -41.3}, "800 °C": {"r²SCAN": -28.2, "r²SCAN+rVV10": -29.3, "PBEsol": -29.1, "RPBE": -26.5}}, "log₁₀ of the solubility in this form, with vacancies in equilibrium": {"under S₂": {"100 °C": {"r²SCAN": -14.3, "r²SCAN+rVV10": -11.6, "PBEsol": -4.1, "RPBE": -15.6}, "400 °C": {"r²SCAN": -9.3, "r²SCAN+rVV10": -7.9, "PBEsol": -3.7, "RPBE": -10.1}, "800 °C": {"r²SCAN": -7.0, "r²SCAN+rVV10": -6.1, "PBEsol": -3.4, "RPBE": -7.5}}, "under H₂S and H₂": {"100 °C": {"r²SCAN": -22.2, "r²SCAN+rVV10": -19.5, "PBEsol": -14.0, "RPBE": -23.0}, "400 °C": {"r²SCAN": -12.7, "r²SCAN+rVV10": -11.2, "PBEsol": -8.2, "RPBE": -13.1}, "800 °C": {"r²SCAN": -8.2, "r²SCAN+rVV10": -7.2, "PBEsol": -5.3, "RPBE": -8.4}}}, "in r²SCAN": {"form": "The guest is on a site of Mo, 0.33 Å from its centre.", "guest's nearest atoms' distances, Å": {"Mo": [2.53, 2.53, 2.53, 2.53, 2.87, 2.94, 2.94, 2.94, 2.94, 3.21, 3.21, 3.21, 3.21]}, "guest's Bader charge, e": -1.03, "guest's Bader volume, Å³": 16.2, "quanta of the guest's vibrations, meV": [18, 19, 19], "relaxation volume, Å³": -3.2, "strain energy of the fixed cell, eV": 0.01, "atoms around the guest (x y z from it, Å)": "Mo 1.56 -1.22 1.56; Mo -1.56 -1.22 -1.56; Mo -1.56 -1.22 1.56; Mo 1.56 -1.22 -1.56; Mo 0.00 -2.87 0.00; Mo -1.58 1.90 1.58; Mo 1.58 1.90 -1.58; Mo 1.58 1.90 1.58; Mo -1.58 1.90 -1.58; Mo 0.00 0.36 3.19; Mo -3.19 0.36 0.00; Mo 3.19 0.36 0.00; Mo 0.00 0.36 -3.19; Mo 0.00 3.49 0.00"}}}, "run_times": ["a perfect crystal, relaxed in r²SCAN in VASP, 3 runs (1 atoms): 62 to 124 s each on 32 vCPUs (AMD EPYC).", "a perfect crystal, relaxed in PBEsol in VASP, 2 runs (1 atoms): 40 to 48 s each on 32 vCPUs (AMD EPYC).", "a perfect crystal, relaxed in RPBE in VASP, 2 runs (1 atoms): 36 to 49 s each on 32 vCPUs (AMD EPYC).", "a perfect crystal, relaxed in r²SCAN+rVV10 in VASP, 2 runs (1 atoms): 50 to 160 s each on 32 vCPUs (AMD EPYC).", "a reference gas, relaxed in r²SCAN in VASP, with its vibrations, 3 runs (2 to 3 atoms): 197 to 384 s each on 16 vCPUs (AMD EPYC).", "a reference gas, relaxed in PBEsol in VASP, with its vibrations, 3 runs (2 to 3 atoms): 159 to 232 s each on 16 vCPUs (AMD EPYC).", "a reference gas, relaxed in RPBE in VASP, with its vibrations, 3 runs (2 to 3 atoms): 90 to 222 s each on 16 vCPUs (AMD EPYC, Intel Xeon).", "a reference gas, relaxed in r²SCAN+rVV10 in VASP, with its vibrations, 3 runs (2 to 3 atoms): 550 to 1,131 s each on 16 vCPUs (AMD EPYC, Intel Xeon).", "single points in r²SCAN and r²SCAN+rVV10 in VASP, with Bader charges by critic2, and r²SCAN's levels on the fine mesh, 5 runs (107 to 109 atoms): 5,588 to 15,631 s each on 32 vCPUs (AMD EPYC).", "a PBEsol single point in VASP, on the coarse mesh, 5 runs (107 to 109 atoms): 1,063 to 1,900 s each on 16 vCPUs (AMD EPYC).", "a RPBE single point in VASP, on the coarse mesh, 5 runs (107 to 109 atoms): 1,056 to 2,171 s each on 16 vCPUs (AMD EPYC).", "a search for forms and paths with the learned potential PET-OMat-S 1.0, which only proposes structures (109 atoms): 271 s on 8 vCPUs (AMD EPYC).", "a search for forms and paths with the learned potential PET-MAD-S 1.6, which only proposes structures (109 atoms): 421 s on 8 vCPUs (AMD EPYC).", "the choice of the next runs, with any further paths from the learned potential PET-OMat-S 1.0, 3 runs: 1 to 4 s each on 4 vCPUs (AMD EPYC, Intel Xeon).", "a r²SCAN single point in VASP, to screen a proposed structure, 7 runs (107 to 109 atoms): 863 to 1,219 s each on 16 vCPUs (Intel Xeon).", "a r²SCAN relaxation in VASP, with the guest's force constants, 4 runs (108 to 109 atoms): 3,434 to 10,452 s each on 32 vCPUs (AMD EPYC, Intel Xeon).", "a r²SCAN search for a saddle in VASP, with the guest's force constants and a descent to its ends (109 atoms): 7,313 s on 32 vCPUs (Intel Xeon).", "PBEsol single points in VASP, with and without spin, 3 runs (108 to 109 atoms): 2,694 to 5,192 s each on 16 vCPUs (AMD EPYC).", "a search for single sites' forms with the learned potential PET-MAD-S 1.6, which only proposes structures (107 atoms): 190 s on 4 vCPUs (AMD EPYC).", "a search for single sites' forms with the learned potential PET-OMat-S 1.0, which only proposes structures (107 atoms): 145 s on 4 vCPUs (AMD EPYC).", "a r²SCAN relaxation in VASP (107 atoms): 2,595 s on 32 vCPUs (AMD EPYC).", "a search for the guest's forms at a vacancy with the learned potential PET-OMat-S 1.0, which only proposes structures (108 atoms): 113 s on 8 vCPUs (AMD EPYC).", "a search for the guest's forms at a vacancy with the learned potential PET-MAD-S 1.6, which only proposes structures (108 atoms): 229 s on 8 vCPUs (AMD EPYC)."]}